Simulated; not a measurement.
{"reaction": "Ir(C2H4)(acac) + N2H4 → Ir(C2H4)(acac)(NH2)2", "what": "Oxidative addition in the gas: the metal inserts into the N–NH2 bond of N2H4.", "abbreviations": {"acac": "acetylacetonate, C5H7O2"}, "about": "One reaction of two uncharged molecules in the gas. The first is a precursor for atomic layer or chemical vapour deposition, a fragment of one or the product of its earlier exchanges, and the other a co-reactant, etchant, by-product or radical that it may meet. Such reactions run where doses overlap, and are only analogues of those on a surface. The reaction was listed by rule, so the same pair may react faster in another way, and its molecules may never have been made. Each is taken as a monomer, though some, such as BH3 and many of Al's, dimerise. Formulas show which atoms are joined, and no multiple bonds.", "method": {"program": "PySCF 2.15.1, in Gaussian basis sets with density fitting. Elements beyond Kr have scalar-relativistic core potentials, and lighter ones no relativity.", "search": "The learned potential OrbMol-v2 searched each molecule's shapes, conformers and spins. It sought the path from random guesses with the bonds half made, and by drawing the free molecules together, and followed each saddle down on both sides. Isomers of one complex are taken to interconvert freely.", "structures": "The lowest few forms of each molecule and the lowest path's saddles were relaxed in ωB97X-D3(BJ), in def2-TZVP with def2-SVP on C and H. So were that path's intermediates, and the reactants' complex and the deepest one where the potential binds them by over 34 kJ/mol, in one whole spin. That functional also gave the harmonic vibrations (by finite differences), the dipoles, the Mayer bond orders and the Hirshfeld charges, whose free atoms are spherical, spin-restricted Hartree–Fock ones.", "energies": "Single points on those structures in def2-TZVPD, with no counterpoise correction. ωB97M-V is the main method, and each molecule has the spin that is lowest in it. Open shells are unrestricted, and so is a singlet saddle, pair's complex or molecule with a partly filled d shell, where ωB97X-D3(BJ) finds that lower. Those states were tested for stability only in that functional, from which the others start. The d⁰ molecules of Cr, Ru and Os were tested too, unless a doubt says otherwise, but are taken as open shells only where all four functionals prefer that by 8 kJ/mol or more, since exact exchange favours it. Other singlet molecules are restricted and untested. r²SCAN has no exact exchange, and usually puts barriers too low. Spin–orbit coupling is left out, but for the levels of free O, OH and halogen atoms, which are from separate first-order PBE0 runs in our DFT code.", "thermal_terms": "Ideal gases at 1 bar, of rigid rotors with unscaled harmonic vibrations, each in one conformer. The entropy of modes under about 100 cm⁻¹ is damped by Grimme's formula. All the methods share these terms."}, "known_errors": ["Against measurements on small molecules, ωB97M-V missed three of our five marks. Its reaction enthalpies are off by 7 kJ/mol on average (8%) in 27 cases with no transition metal, which passed, and by 20 (24%) in 14 with one, which missed. Its 16 rates of abstraction are off threefold on average, which passed. Its 12 other rates are off twentyfold, and their changes between like cases by 106%, which missed. The worst are its only two of transition metals: Ti(NMe2)4 with NH3 is ten million times too slow, for no known reason, and Fe(CO)4 with H2, which changes spin, 20,000 times too fast. Its 20 activation energies are off by 7 kJ/mol (42%), which missed. In that order CCSD(T), which lacks that Ti case, is off by 6%, 16%, elevenfold, eightfold and 21%. Four more cases have no calculated rate. Nearly all the rates are of silanes and germanes, and none is of Mo, W, Ru, Rh or Ir, nor of an exchange between centres, a silylation, an addition to an oxo or a transfer of O.", "In 47 random cases with a rate, most of them small, a separate search from other random starts gave one over ten times higher in 1 (2%), by 300,000 times, and over ten times lower in 2.", "DFT refines only the potential's lowest saddle for a stage, unless that fails. "], "molecules": {"Ir(C2H4)(acac)": {"spin": "singlet", "charges_e": ["Ir +0.18"], "dipole_D": 2.6, "symmetry_number": 1}, "N2H4": {"spin": "singlet", "reacting_bonds": ["N–N 1.42 Å, order 1.08"], "charges_e": ["N -0.23"], "dipole_D": 2.04, "symmetry_number": 2}, "Ir(C2H4)(acac)(NH2)2": {"spin": "singlet", "reacting_bonds": ["Ir–N 1.99 Å, order 0.97", "Ir–N 1.89 Å, order 1.20"], "charges_e": ["Ir +0.37"], "dipole_D": 1.07, "symmetry_number": 1}}, "the_parted_bond_in_the_product": "N–N 3.37 Å, order 0.08", "reaction_enthalpy_at_298_K_kJ_mol": {"ωB97M-V": -207.9, "PW6B95-D3(BJ)": -205.7, "PBE0-D3(BJ)": -212.0, "r²SCAN-D4": -247.9, "range": "42.2 kJ/mol, 19% of their mean size", "signs": "agree"}, "of_which_zero_point_kJ_mol": 2.3, "reaction_entropy_at_298_K_J_mol_K": -176.0, "ωB97M-V_reaction_free_energy_at_1_bar_kJ_mol": {"100 °C": -142.1, "200 °C": -124.8, "300 °C": -107.9, "400 °C": -91.2}, "doubts": ["A single product has to lose its energy in collisions, so at a reactor's low pressure the rate can be far lower, or the product may fall apart in another way."], "run_times": ["search over shapes, conformers and spins, with the learned potential OrbMol-v2, 2 runs (6 to 21 atoms): 16 to 54 s each on 4 vCPUs (AMD EPYC, Intel Xeon).", "ωB97X-D3(BJ) relaxations and vibrations, and single points in four functionals, in PySCF (21 atoms): 8,063 s on 8 vCPUs (AMD EPYC).", "ωB97X-D3(BJ) relaxations and vibrations, and single points in four functionals, in PySCF (6 atoms): 35 s on 4 vCPUs (AMD EPYC).", "search over shapes, conformers and spins, with the learned potential OrbMol-v2 (27 atoms): 126 s on 16 vCPUs (AMD EPYC).", "ωB97X-D3(BJ) relaxations and vibrations, and single points in four functionals, in PySCF (27 atoms): 5,570 s on 16 vCPUs (AMD EPYC).", "search for a reaction's path, with the learned potential OrbMol-v2, 2 runs (27 atoms): 1,142 to 1,416 s each on 16 vCPUs (AMD EPYC).", "ωB97X-D3(BJ) saddle search and vibrations, and single points in four functionals, in PySCF (27 atoms): 7,639 s on 16 vCPUs (AMD EPYC).", "ωB97X-D3(BJ) relaxation of a complex, its vibrations, and single points in four functionals, in PySCF (27 atoms): 1,966 s on 16 vCPUs (AMD EPYC).", "search for forms with the ligands in other places, with the learned potential OrbMol-v2 (27 atoms): 23 s on 4 vCPUs (Intel Xeon)."]}